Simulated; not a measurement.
{"material": "P4/mbm Nb₃B₂(100) on Fm-3m BaF₂(110)", "family": "metals on semiconductors and insulators", "design": {"substrate": "BaF2", "film": "Nb3B2", "fit": 1}, "method": "One abrupt interface between two stoichiometric slabs in vacuum, at 0 K, with the film strained to the substrate. Indices are on the axes of each space group's standard setting. Each crystal was relaxed beforehand in r²SCAN+rVV10 in VASP. The learned potential PET-MAD ranked its faces and endings, and with D3 chose the arrangement, and but for magnetic metals and some other magnets set the film's thinning and inner displacements and each slab's far face, which DFT holds as they are. r²SCAN+rVV10 in our DFT code (PAW, 480 eV, dipole correction) relaxed up to 6 Å on each side of the interface, and the same atoms of each slab alone, for up to three pairs of endings. The values are those of the pair with the highest work of separation less the cost of its two cuts, which is the potential's less what the bare slabs gain in DFT. Band edges are those of the unstrained bulk crystals in HSE06, plus any spin–orbit shift from r²SCAN in VASP, lined up by the atoms' potentials in each slab's middle, and followed to the interface along any field there.", "check_against_measurements": {"summary": "The barriers were compared with published measurements on 249 pairs, whatever face was measured and with a pair's two barriers related by its measured gap, and were 0.45 eV off for electrons and 0.53 for holes (root mean square), with the largest misses on wide gaps. Their differences between two substrates under one metal beat predicting none, though for electrons only narrowly without the gaps of over 5 eV, but those between two metals on one substrate didn't: they were 0.44 eV off against 0.38, though 70% of those measured at 0.2 eV or more had the right sign. The works were compared with those of 62 pairs, mostly from liquid drops on ceramics or glass and then raised by 28% (the median by which the solid metals' calculated surface energies exceed their liquids' measured surface tensions), and were 0.76 J/m² too high on average, most of all on nitrides, SiC and diamond, and their differences were worse than predicting none (1.04 against 0.54 J/m²). The dipole is unchecked. Where two metals' barriers were calculated to differ by 0.65 eV or more, the measured difference was typically a third of that, so a ranking of metals is the calculation's, and may not hold in real contacts. The 25 electron barriers that were calculated at 0.6 eV or less, with 1.5 eV or more for holes, were 0.5 eV too low on average. About a fifth of the library was added after this comparison: most of its magnets, ordered alloys and semimetals, every crystal of over 24 atoms, and those with Pr, Nd or a noble gas. Eleven electron barriers with those metals, seven of them Cr's, were then 0.77 eV off, or 0.43 without Cr on BN, which was 2.2 eV too low. Three more were stopped unfinished.", "properties": {"electron barrier": {"bar": "missed, with an error in a change of substrate of 0.63 eV, against a bar of 0.40 and 1.31 for predicting no change", "least_change_taken_as_resolved": "0.65 eV"}, "hole barrier": {"bar": "missed, with an error in a change of substrate of 0.80 eV, against a bar of 0.40 and 1.71 for predicting no change", "least_change_taken_as_resolved": "0.8 eV"}}, "failed": {"a barrier's change between two metals on one substrate": "an error of 0.44 eV, against a bar of 0.40 and 0.38 for predicting no change", "work of separation": "an error in a change of 1.04 J/m², against a bar of 0.45 and 0.54 for predicting no change"}}, "known_limit": "Against measurements of liquid metals on crystals with a gap, this method's works of separation did worse than predicting no change. They are those of ideal, clean faces, and can be many times the measured ones, above all on diamond, SiC and nitrides. Our DFT code often warns that a k-mesh, which is shifted off Γ, lacks the crystal's symmetry. For 107 bulk crystals with that warning, the HSE06 gaps were within 0.1 eV of VASP's. Its effect on the slabs is untested.", "warnings": ["Nothing tests how far the two crystals would react in time, or whether this interface could be grown. Other faces, endings or oxygen contents can give very different values."], "caution": "Some of these results are doubtful; see the notes after them.", "substrate": {"formula": "BaF2", "space_group": "Fm-3m", "lattice_lengths_A": [6.155, 6.155, 6.155], "face": "(110)", "cells_in_the_ending": 1, "outer_planes_before_relaxing": "BaF₂, BaF₂ at 2.2 Å", "on_the_relaxed_bare_face": "each element's outermost atom lies at a depth of 0.0 Å for F and 0.1 Å for Ba", "hse06_gap_eV": 8.84, "r2scan_rvv10_gap_without_spin_orbit_coupling_eV": 7.31, "spin_orbit_coupling_included": true, "bare_ionisation_energy_eV": 8.22, "bare_electron_affinity_eV": -0.61}, "film": {"formula": "Nb3B2", "space_group": "P4/mbm", "lattice_lengths_A": [6.195, 6.195, 3.289], "face": "(100)", "cells_in_the_ending": 1, "outer_planes_before_relaxing": "Nb, B at 0.5 Å, Nb at 1.1 Å, B at 1.8 Å", "on_the_relaxed_bare_face": "each element's outermost atom lies at a depth of 0.0 Å for Nb and 0.5 Å for B", "note": "The lattice lengths are the unstrained crystal's, and the bare levels the strained film's.", "bare_work_function_eV": 3.96}, "fit": "4 cells of Nb₃B₂(100) on 3 of BaF₂(110), with [010] along [001], in 80.4 Å² and 161 atoms; the film is strained by −0.6% and −0.8% in the plane and +0.5% along its normal", "values": {"electron_barrier_eV": 2.79, "hole_barrier_eV": 6.05, "work_of_separation_J_per_m2": 1.11, "shortest_distance_across_A": 2.06, "interface_dipole_eV": 1.78}, "standard_errors": {"work_of_separation_J_per_m2": 0.09, "electron_barrier_eV": 0.33, "hole_barrier_eV": 0.33, "interface_dipole_eV": 0.08, "shortest_distance_across_A": 0.07}, "definitions": {"electron_barrier_eV": "The substrate's conduction edge less the Fermi level.", "hole_barrier_eV": "The Fermi level less the substrate's valence edge.", "work_of_separation_J_per_m2": "The energy to part the interface into two relaxed slabs, with the film still strained.", "shortest_distance_across_A": "The shortest distance between an atom of the substrate and one of the film.", "interface_dipole_eV": "How far joining raises the film's levels against the substrate's, from where a common vacuum level puts them.", "standard_errors": "Rough allowances for tied endings, a field in a slab, charge in r²SCAN's bands or a semimetal's gap on the k-mesh. They aren't statistical, and leave out the method's own error."}, "search": ["the learned potential PET-MAD, with D3's dispersion, relaxed 30 placings of 3 pairs of endings, and has a work of separation of 1.21 J/m² for this one", "BaF₂ ends, before relaxing and in one cell of its face, in BaF₂, BaF₂ at 2.2 Å", "Nb₃B₂ ends, before relaxing and in one cell of its face, in Nb, B at 0.5 Å, Nb at 1.1 Å, B at 1.8 Å"], "other_endings": ["in the same DFT with Nb₃B₂ ending in Nb, B at 0.7 Å, Nb at 1.1 Å, Nb at 2.0 Å, which ranks 0.17 J/m² behind: electron barrier 2.13 eV, hole barrier 6.71 eV, dipole +1.95 eV and work of separation 1.29 J/m², with a bare work function of 3.46 eV for Nb₃B₂ and Nb–F nearest across (its joined cell's furthest atom, of F, moved 0.87 Å)", "in the same DFT with Nb₃B₂ ending in B, Nb at 0.5 Å, Nb at 1.3 Å, B at 1.8 Å, which ranks 0.46 J/m² behind: electron barrier 3.38 eV, hole barrier 5.45 eV, dipole +1.75 eV and work of separation 0.98 J/m², with a bare work function of 4.52 eV for Nb₃B₂ and Nb–F nearest across (its joined cell's furthest atom, of F, moved 1.74 Å; less sure, for a rearranged joined cell)", "another pair of endings ties with the first, in this ranking or in the potential's alone, so its values could have come first"], "bonding": "shortest distance across 2.06 Å (Nb–F, the film's atom first); contacts within 1.17 times their covalent radii and 0.7 Å of both atoms' shortest: Nb–F 5.0 per nm² at 2.06–2.29 Å, B–Ba 3.7 per nm² at 3.12–3.23 Å, Nb–Ba 5.0 per nm² at 3.61–3.66 Å", "structure": {"cell_A": [[0.0, 6.155, 0.0], [-13.057, 0.0, 0.0], [0.0, 0.0, 44.8]], "symbols": "Ba F F Ba F F Ba F F Ba F F Ba F F Ba F F Ba F F Ba F F Ba F F Ba F F Ba F F Ba F F Ba F F Ba F F Ba F F Ba F F Ba F F Ba F F Ba F F Ba F F Ba F F Ba F F Ba F F Ba F F Ba F F Ba F F Ba F F Nb B Nb B Nb Nb B Nb B Nb Nb B Nb B Nb Nb B Nb B Nb Nb B Nb B Nb Nb B Nb B Nb Nb B Nb B Nb Nb B Nb B Nb Nb B Nb B Nb Nb B Nb B Nb Nb B Nb B Nb Nb B Nb B Nb Nb B Nb B Nb Nb B Nb B Nb Nb B Nb B Nb Nb B Nb B Nb", "substrate_atoms": 81, "positions_from_the_learned_potential_A": [[-8.71, 0.0, 6.97], [-6.53, 1.42, 6.89], [-6.53, 4.73, 6.88], [-6.53, 3.08, 8.95], [-8.71, 4.63, 9.03], [-8.7, 1.53, 9.03], [-8.71, 0.0, 11.22], [-6.53, 1.55, 11.19], [-6.53, 4.61, 11.19], [-6.53, 3.08, 13.39], [-8.7, 4.62, 13.39], [-8.7, 1.54, 13.39], [-8.7, 0.0, 15.57], [-6.53, 1.54, 15.57], [-6.53, 4.62, 15.57], [-6.53, 3.08, 17.74], [-8.7, 4.62, 17.74], [-8.7, 1.54, 17.74], [-8.71, 0.01, 19.87], [-6.49, 1.56, 20.01], [-6.49, 4.63, 19.98], [-6.55, 3.15, 22.12], [-8.74, 4.6, 22.02], [-8.74, 1.56, 22.08], [-8.8, 0.04, 24.15], [-7.5, 2.4, 24.58], [-6.55, 5.23, 23.74], [-4.35, 0.0, 6.97], [-2.18, 1.42, 6.89], [-2.18, 4.73, 6.88], [-2.18, 3.08, 8.95], [-4.35, 4.63, 9.03], [-4.35, 1.53, 9.03], [-4.35, 0.0, 11.22], [-2.18, 1.55, 11.19], [-2.18, 4.61, 11.19], [-2.18, 3.08, 13.39], [-4.35, 4.62, 13.39], [-4.35, 1.54, 13.39], [-4.35, 0.0, 15.57], [-2.18, 1.54, 15.57], [-2.18, 4.62, 15.57], [-2.18, 3.08, 17.74], [-4.35, 4.62, 17.74], [-4.35, 1.54, 17.74], [-4.36, 6.15, 19.92], [-2.21, 1.53, 20.01], [-2.19, 4.59, 19.98], [-2.15, 3.05, 22.07], [-4.19, 4.63, 22.26], [-4.32, 1.55, 22.4], [-4.39, 6.1, 24.43], [-0.96, 2.49, 24.59], [-2.27, 4.9, 25.18], [-0.0, 0.0, 6.97], [-10.88, 1.42, 6.89], [-10.88, 4.73, 6.88], [-10.88, 3.08, 8.95], [-0.0, 4.63, 9.03], [-13.06, 1.53, 9.03], [-0.0, 0.0, 11.22], [-10.88, 1.55, 11.19], [-10.88, 4.61, 11.19], [-10.88, 3.08, 13.39], [0.0, 4.62, 13.39], [0.0, 1.54, 13.39], [0.0, 0.0, 15.57], [-10.88, 1.54, 15.57], [-10.88, 4.62, 15.57], [-10.88, 3.08, 17.74], [0.0, 4.62, 17.74], [0.0, 1.54, 17.74], [-0.01, 6.15, 19.87], [-10.9, 1.54, 19.95], [-10.91, 4.64, 19.94], [-10.92, 3.12, 22.06], [-0.15, 4.62, 22.15], [-0.0, 1.46, 22.14], [-0.05, 6.13, 24.28], [-10.79, 2.01, 24.58], [-10.97, 5.0, 23.88], [-4.19, 5.56, 37.92], [-2.56, 4.06, 37.41], [-2.55, 1.55, 37.1], [-2.56, 5.36, 36.23], [-4.19, 3.53, 35.81], [-4.19, 0.46, 34.96], [-2.56, 2.19, 34.52], [-2.56, 4.63, 33.85], [-2.55, 0.9, 33.21], [-4.19, 2.65, 32.75], [-4.19, 5.73, 31.86], [-2.55, 3.98, 31.41], [-2.56, 1.55, 30.77], [-2.56, 5.27, 30.09], [-4.18, 3.54, 29.65], [-4.18, 0.45, 28.78], [-2.54, 2.32, 28.38], [-2.51, 4.68, 27.39], [-2.57, 1.07, 27.18], [-4.22, 2.6, 26.77], [-7.45, 5.56, 37.92], [-5.82, 4.06, 37.41], [-5.82, 1.55, 37.1], [-5.82, 5.36, 36.23], [-7.45, 3.53, 35.81], [-7.45, 0.46, 34.96], [-5.82, 2.19, 34.52], [-5.82, 4.63, 33.85], [-5.82, 0.9, 33.21], [-7.45, 2.65, 32.75], [-7.45, 5.73, 31.86], [-5.82, 3.97, 31.41], [-5.81, 1.55, 30.77], [-5.82, 5.27, 30.1], [-7.46, 3.53, 29.66], [-7.45, 0.45, 28.81], [-5.84, 2.26, 28.39], [-5.86, 4.64, 27.56], [-5.81, 0.99, 27.19], [-7.44, 2.52, 26.62], [-10.72, 5.56, 37.92], [-9.08, 4.06, 37.41], [-9.08, 1.55, 37.1], [-9.08, 5.36, 36.23], [-10.72, 3.53, 35.81], [-10.71, 0.46, 34.96], [-9.08, 2.19, 34.52], [-9.08, 4.63, 33.85], [-9.08, 0.9, 33.21], [-10.72, 2.65, 32.75], [-10.72, 5.73, 31.86], [-9.08, 3.97, 31.41], [-9.08, 1.55, 30.77], [-9.08, 5.26, 30.11], [-10.71, 3.52, 29.66], [-10.72, 0.45, 28.82], [-9.08, 2.26, 28.35], [-9.1, 4.61, 27.56], [-9.07, 0.93, 27.22], [-10.72, 2.43, 26.61], [-0.92, 5.56, 37.92], [-12.35, 4.06, 37.41], [-12.35, 1.55, 37.1], [-12.35, 5.36, 36.23], [-0.92, 3.53, 35.81], [-0.92, 0.46, 34.96], [-12.35, 2.19, 34.52], [-12.35, 4.63, 33.85], [-12.35, 0.9, 33.21], [-0.92, 2.65, 32.75], [-0.92, 5.73, 31.86], [-12.35, 3.97, 31.41], [-12.35, 1.55, 30.77], [-12.35, 5.27, 30.11], [-0.92, 3.54, 29.65], [-0.93, 0.45, 28.79], [-12.35, 2.25, 28.36], [-12.3, 4.61, 27.58], [-12.37, 0.94, 27.22], [-0.92, 2.54, 26.64]], "relaxed_positions_A": [[-8.71, 0.0, 6.97], [-6.53, 1.42, 6.89], [-6.53, 4.73, 6.88], [-6.53, 3.08, 8.95], [-8.71, 4.63, 9.03], [-8.7, 1.53, 9.03], [-8.71, 0.0, 11.22], [-6.53, 1.55, 11.19], [-6.53, 4.61, 11.19], [-6.53, 3.08, 13.39], [-8.7, 4.62, 13.39], [-8.7, 1.54, 13.39], [-8.7, 0.0, 15.57], [-6.53, 1.54, 15.57], [-6.53, 4.62, 15.57], [-6.53, 3.08, 17.74], [-8.7, 4.62, 17.74], [-8.7, 1.54, 17.74], [-8.69, 0.0, 19.92], [-6.49, 1.59, 19.96], [-6.49, 4.6, 19.91], [-6.54, 3.16, 22.11], [-8.77, 4.51, 21.96], [-8.78, 1.57, 22.0], [-8.76, 0.03, 24.08], [-7.6, 2.44, 24.43], [-6.52, 5.75, 22.99], [-4.35, 0.0, 6.97], [-2.18, 1.42, 6.89], [-2.18, 4.73, 6.88], [-2.18, 3.08, 8.95], [-4.35, 4.63, 9.03], [-4.35, 1.53, 9.03], [-4.35, 0.0, 11.22], [-2.18, 1.55, 11.19], [-2.18, 4.61, 11.19], [-2.18, 3.08, 13.39], [-4.35, 4.62, 13.39], [-4.35, 1.54, 13.39], [-4.35, 0.0, 15.57], [-2.18, 1.54, 15.57], [-2.18, 4.62, 15.57], [-2.18, 3.08, 17.74], [-4.35, 4.62, 17.74], [-4.35, 1.54, 17.74], [-4.37, 6.15, 19.99], [-2.2, 1.54, 19.96], [-2.2, 4.59, 19.93], [-2.13, 3.05, 22.09], [-4.14, 4.6, 22.2], [-4.27, 1.56, 22.26], [-4.45, 6.13, 24.33], [-0.84, 2.54, 24.44], [-2.31, 4.87, 25.02], [-0.0, 0.0, 6.97], [-10.88, 1.42, 6.89], [-10.88, 4.73, 6.88], [-10.88, 3.08, 8.95], [-0.0, 4.63, 9.03], [-13.06, 1.53, 9.03], [-0.0, 0.0, 11.22], [-10.88, 1.55, 11.19], [-10.88, 4.61, 11.19], [-10.88, 3.08, 13.39], [0.0, 4.62, 13.39], [0.0, 1.54, 13.39], [0.0, 0.0, 15.57], [-10.88, 1.54, 15.57], [-10.88, 4.62, 15.57], [-10.88, 3.08, 17.74], [0.0, 4.62, 17.74], [0.0, 1.54, 17.74], [-0.01, 6.14, 19.89], [-10.91, 1.53, 19.88], [-10.91, 4.62, 19.89], [-10.94, 3.1, 22.04], [-0.15, 4.63, 22.07], [-0.01, 1.44, 22.06], [-0.03, 6.14, 24.25], [-10.75, 1.94, 24.45], [-10.96, 5.1, 23.66], [-4.14, 5.67, 37.8], [-2.51, 4.17, 37.3], [-2.51, 1.66, 36.98], [-2.51, 5.47, 36.12], [-4.14, 3.65, 35.7], [-4.14, 0.57, 34.85], [-2.51, 2.31, 34.4], [-2.51, 4.74, 33.73], [-2.51, 1.01, 33.09], [-4.14, 2.76, 32.64], [-4.14, 5.84, 31.75], [-2.51, 4.09, 31.27], [-2.51, 1.67, 30.64], [-2.51, 5.38, 29.95], [-4.14, 3.67, 29.52], [-4.13, 0.54, 28.65], [-2.5, 2.43, 28.26], [-2.46, 4.82, 27.3], [-2.52, 1.2, 27.02], [-4.18, 2.74, 26.64], [-7.41, 5.67, 37.8], [-5.77, 4.17, 37.3], [-5.77, 1.66, 36.98], [-5.77, 5.47, 36.12], [-7.4, 3.65, 35.7], [-7.4, 0.57, 34.85], [-5.77, 2.31, 34.4], [-5.77, 4.74, 33.73], [-5.77, 1.01, 33.09], [-7.41, 2.76, 32.64], [-7.41, 5.84, 31.75], [-5.77, 4.09, 31.28], [-5.77, 1.66, 30.65], [-5.77, 5.39, 29.97], [-7.41, 3.67, 29.53], [-7.41, 0.55, 28.67], [-5.79, 2.4, 28.27], [-5.84, 4.77, 27.43], [-5.77, 1.13, 27.04], [-7.39, 2.6, 26.47], [-10.67, 5.67, 37.8], [-9.04, 4.17, 37.3], [-9.04, 1.66, 36.98], [-9.04, 5.47, 36.12], [-10.67, 3.65, 35.7], [-10.67, 0.57, 34.85], [-9.04, 2.31, 34.4], [-9.04, 4.74, 33.73], [-9.04, 1.01, 33.09], [-10.67, 2.76, 32.64], [-10.67, 5.84, 31.75], [-9.04, 4.09, 31.29], [-9.03, 1.66, 30.65], [-9.04, 5.38, 29.97], [-10.67, 3.66, 29.53], [-10.67, 0.54, 28.69], [-9.03, 2.4, 28.25], [-9.06, 4.74, 27.43], [-9.04, 1.08, 27.09], [-10.68, 2.48, 26.47], [-0.88, 5.67, 37.8], [-12.3, 4.17, 37.3], [-12.3, 1.66, 36.98], [-12.3, 5.47, 36.12], [-0.88, 3.65, 35.7], [-0.87, 0.57, 34.85], [-12.3, 2.31, 34.4], [-12.3, 4.74, 33.73], [-12.3, 1.01, 33.09], [-0.88, 2.76, 32.64], [-0.88, 5.84, 31.75], [-12.3, 4.09, 31.29], [-12.31, 1.66, 30.65], [-12.31, 5.38, 29.98], [-0.87, 3.67, 29.53], [-0.88, 0.55, 28.65], [-12.3, 2.38, 28.26], [-12.23, 4.73, 27.47], [-12.33, 1.08, 27.08], [-0.87, 2.65, 26.52]], "largest_force_eV_per_A": 0.075}, "notes_on_the_results": {"warnings": ["The joined cell has rearranged, moving an atom of F in BaF₂ by 1.7 Å, and another search could end elsewhere."]}, "run_times": ["structure search with the learned potential PET-MAD and D3 (161 atoms): 376 s on 16 vCPUs (AMD EPYC).", "r²SCAN+rVV10 potentials and edges of a bulk crystal in our DFT code (3 atoms): 10 s on 16 vCPUs (AMD EPYC).", "HSE06 band edges of a bulk crystal in our DFT code (3 atoms): 6 s on 16 vCPUs (AMD EPYC).", "r²SCAN+rVV10 relaxation of a slab in our DFT code, 2 runs (161 atoms): 2,093 to 2,904 s each on 16 vCPUs (Intel Xeon).", "r²SCAN+rVV10 single point of a slab in our DFT code, 3 runs (161 atoms): 271 to 336 s each on 60 vCPUs (Intel Xeon).", "r²SCAN+rVV10 relaxation of a slab in our DFT code, 5 runs (80 to 161 atoms): 55 to 1,871 s each on 16 vCPUs (AMD EPYC, Intel Xeon).", "r²SCAN+rVV10 single point of a slab in our DFT code, 4 runs (80 to 81 atoms): 81 to 236 s each on 16 vCPUs (Intel Xeon)."]}